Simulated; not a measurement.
{"formula": "Ba4Mg3H14", "space_group": "P-62m", "property": "Bader charges", "method": {"name": "r²SCAN, with Bader's analysis of the density", "program": "our DFT code", "known_error": "In our tests on over 100 crystals, our DFT code's and VASP's mean charges of an element differed by 0.01 e in the median, and by about 0.3 e at most, in perchlorates, where our DFT code's match a calculation with all the electrons."}, "notes": ["Sites are numbered by element in the order of the structure's list, and are given only where an element's atoms differ by 0.05 e or more.", "A Bader charge is not an oxidation state: in a salt it's usually smaller, and in an alloy it also counts how the atoms share the space.", "Our own script averages the atoms' charges, and gives any maximum of the density on a bond between two like atoms of a non-metal or metalloid to those atoms.", "The remaining notes are on the crystal's structure and ground state.", "The gap in r²SCAN is typically 20 to 30% too narrow, by our tests."], "structure": {"cell": {"a": 6.987, "c": 7.47}, "sites": [["Ba", "2c", "1/3", "2/3", 0], ["Ba", "2e", 0, 0, 0.2448], ["Mg", "3g", 0.4846, 0, 0.5], ["H", "2d", "1/3", "2/3", 0.5], ["H", "3f", 0.7328, 0, 0], ["H", "3g", 0.7536, 0, 0.5], ["H", "6i", 0.4003, 0, 0.2531]], "relaxed_in": "r²SCAN", "starting_structure": "a guess, made by putting other elements into another crystal's structure, and relaxing or resizing it with learned potentials"}, "values": {"mean_charges_e": {"Ba": 1.45, "Mg": 1.66, "H": -0.77}, "charges_of_unlike_sites_e": {"H1": -0.87, "H2": -0.7, "H3": -0.78, "H4": -0.77}, "mean_basin_volumes_Å3": {"Ba": 26.7, "Mg": 6.4, "H": 13.5}}, "ground_state": {"method": "r²SCAN", "program": "our DFT code", "energy_above_hull_meV_per_atom": 61, "magnetic_order": "none"}, "run_times": {"this_property": ["Our DFT code, r²SCAN single point with Bader charges (21 atoms, 135 k-points): 20 s on 4 vCPUs (Intel Xeon)."]}}